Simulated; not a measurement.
{"property": "local vibrational modes of a defect", "host": "rock-salt MgO", "formula": "MgO", "defect": "B on a site of Mg paired with Sc on a site of Mg", "symbol": "B_Mg–Sc_Mg", "charge": "0", "space_group_of_the_host": "Fm-3m", "series": ["Local modes of B on a site of Mg paired with another defect, in rock-salt MgO", "Local modes of B_Mg–Sc_Mg in rock-salt MgO, by charge", "Local modes of B_Mg–Sc_Mg(0) across hosts"], "method": "Every value is calculated by DFT, and not measured, in the plane-wave PAW program VASP 6.6.1, and is in the meta-GGA r²SCAN unless it's under another method's name. The cell has 78 sites, on the lattice of r²SCAN in our DFT code, with one mean-value k-point, a cutoff of 500 eV and the PAW files B_GW, Mg, O_GW_new and Sc_sv_GW. Each run began with a rough one in PBEsol. The form and spin that it starts from were the lowest at this charge in HSE06, in a search of many sites, shapes and spins in our DFT code, on an earlier build, in which this charge is stable for some Fermi levels. That leaves out states whose carrier spreads into the host's bands. Such a search misses a lower form in about 4% of cases. r²SCAN relaxed that start, and moved the light atom (B#1) by ±0.02 Å along three axes. The other force constants began as the perfect supercell's in r²SCAN, with guessed springs for new bonds. Those that a local mode needs were then calculated, by further moves along it, until at least 95% of it lay along calculated moves. That analysis is by our own code. To compare methods, the screened hybrid HSE06 and the GGAs PBEsol and RPBE were each set to relax the defect in that cell, and to move it there along the highest of those modes, up to three (only the highest of a degenerate set), allowing for a small change in their shape. All keep that one lattice. Each method's own would change its values. There is no dispersion term, spin–orbit coupling, temperature or zero-point expansion of the lattice.", "lab_check": "For modes of heavier atoms, r²SCAN passed a check against 45 measured lines in semiconductors, with none in an oxide. It found no mode for one. Its harmonic values of the rest were 2.0% off on average and 9% at worst, and its changes between defects in one host were 8% off, with the right sign in 269 of the 270 that were over 3%. HSE06 was about 2% off, and PBEsol and RPBE 3 to 4% too low. Over both H and heavier atoms, 45 isotope shifts were 4.6% off. Most of the measured lines were read in abstracts, reviews and tables, and no mode in a gap of the host's bands was among them.", "known_error": "In 95 defects in oxides, nitrides and other crystals with wide gaps, a cell of about twice this size changed local modes by 0.5% on average and 2.6% at most, but for one that relaxed otherwise. A 2×2×2 k-mesh changed those of about 120 defects by 0.2% on average and 3% at most. Harder PAW files at 950 eV changed 115 defects' modes by 0.5% on average and 7% at most. Moving every atom changed three defects' by at most 0.2%. A mode near a band's edge can count as local in one cell and not in another, and one can be missed if it's weakly localised, above all in a gap, or if it lies mostly on a displaced neighbour. Under 1,000 cm⁻¹ HSE06's values, which come from its forces, are now and then rough. ", "definitions": "A local mode here lies outside the perfect crystal's phonon bands (over 1% above their top, or in a gap and 2.5% clear of them), and has at least 30% of its kinetic energy on the light atoms and their neighbours. The defect's other atoms may have modes of their own, which are given apart, and only where they were calculated and lie over 2% above the bands. The point group is that of the atoms within about 3 Å of the defect, to 0.05 Å. Modes that it makes degenerate are given as one, at their mean, since the cell's shape and its k-points can split them, and can lower the point group too. Wavenumbers are harmonic unless they're called anharmonic, and are for each element's commonest isotope. Whether a mode shows in infrared absorption or Raman scattering isn't calculated. A light atom's force constants and own wavenumbers are with every other atom held, along its three principal axes, and aren't lines of a spectrum. Its quartiles are those of the wavenumbers among which its kinetic energy along that axis is shared once all atoms move. Inside the host's bands these are rough, since they rest mostly on the perfect crystal's force constants, and are no sharp lines. A small v is a vacancy.", "notes": ["In the search this charge was stable over less than 0.15 eV of Fermi levels in HSE06 and not stable in r²SCAN, so it may not occur in equilibrium."], "structure_in_r²SCAN": {"shape": "One B lies 0.71 Å from a 6-fold site of Mg, with 2 O at 1.47 to 1.50 Å and 2 Mg at 2.50 to 2.54 Å. One Sc lies 0.47 Å from a 6-fold site of Mg, with 6 O at 2.01 to 2.49 Å. Those two atoms are 2.65 Å apart.", "point_group": "C1", "atoms_Å": {"B#1": "0.000 0.000 0.000", "O#2": "0.062 1.447 0.253", "O#3": "-1.427 -0.463 0.117", "Mg#4": "-1.963 1.545 0.180", "Mg#5": "0.168 1.467 -2.070", "Sc#6": "1.989 -0.639 -1.625"}, "largest_force_left_eV/Å": 0.006}, "electrons_in_r²SCAN": {"net_spin_μB": 0, "least_gap_within_one_spin_at_the_k_point_eV": 2.47, "energies_of_other_net_spins_above_it_unrelaxed_eV": {"2 μB": 1.63}}, "top_of_the_host's_phonon_bands_in_r²SCAN": "703 cm⁻¹, from the force constants of a perfect cell of 160 sites. Those lack the long-range field of the longest longitudinal optical waves, which may lie higher, or in a gap. Without that field a gap among the optical bands can also close, and a mode in it then isn't listed.", "local_modes": [{"r²SCAN_wavenumber_cm⁻¹": 885, "degeneracy": 1, "lies": "26% above the host's phonon bands", "shares_of_its_kinetic_energy": {"B#1": 0.61, "O#2": 0.27, "O#3": 0.06}, "moves_for_a_longest_of_1": {"B#1": "0.63 -0.72 -0.31", "O#2": "-0.14 0.51 0.16", "O#3": "-0.25 0.07 0.07", "Mg#4": "-0.06 0.02 0.00", "Mg#5": "0.02 -0.04 -0.03"}, "changes_of_bonds_with_those_moves": {"B#1–O#2": 1.26, "B#1–O#3": 0.62, "B#1–Mg#4": 1.01, "B#1–Mg#5": 0.12}, "direction_of_B#1's_move": "18° from a ⟨110⟩ direction", "isotopes_in_r²SCAN": [{"change": "¹⁰B in place of ¹¹B at B#1", "wavenumber_cm⁻¹": 912, "shift_cm⁻¹": 26.7}, {"change": "¹⁸O in place of ¹⁶O at O#2", "wavenumber_cm⁻¹": 872, "shift_cm⁻¹": -12.9}], "by_method_cm⁻¹": {"r²SCAN": 885, "HSE06": 924, "PBEsol": 841, "RPBE": 829}, "methods'_range_as_%_of_their_mean": 11.0}, {"r²SCAN_wavenumber_cm⁻¹": 775, "degeneracy": 1, "lies": "10% above the host's phonon bands", "motion": "B#1 moves to and fro between O#2 and O#3, lengthening one distance as it shortens the other: an asymmetric stretch.", "shares_of_its_kinetic_energy": {"B#1": 0.5, "O#3": 0.13, "O#2": 0.08, "Mg#4": 0.03}, "moves_for_a_longest_of_1": {"B#1": "0.85 0.51 0.12", "O#2": "-0.10 -0.31 -0.09", "O#3": "-0.40 -0.14 0.01", "Mg#4": "0.09 0.13 0.02", "Mg#5": "0.03 0.02 0.07"}, "changes_of_bonds_with_those_moves": {"B#1–O#2": -0.88, "B#1–O#3": 1.37, "B#1–Mg#4": 0.36, "B#1–Mg#5": -0.3}, "direction_of_B#1's_move": "16° from a ⟨110⟩ direction", "isotopes_in_r²SCAN": [{"change": "¹⁰B in place of ¹¹B at B#1", "wavenumber_cm⁻¹": 795, "shift_cm⁻¹": 19.5}], "by_method_cm⁻¹": {"r²SCAN": 775, "HSE06": 824, "PBEsol": 772, "RPBE": 746}, "methods'_range_as_%_of_their_mean": 10.1}], "light_atoms_in_r²SCAN": [{"atom": "B#1", "neighbours_Å": {"O#2": 1.47, "O#3": 1.504, "Mg#4": 2.505, "Mg#5": 2.542}, "principal_axes": [{"axis": "-0.79 0.54 0.28", "force_constant_eV/Å²": 22.6, "own_wavenumber_cm⁻¹": 746, "quartiles_cm⁻¹": [540, 890, 890]}, {"axis": "0.61 0.71 0.37", "force_constant_eV/Å²": 15.6, "own_wavenumber_cm⁻¹": 620, "quartiles_cm⁻¹": [360, 610, 780]}, {"axis": "0.00 -0.46 0.89", "force_constant_eV/Å²": 10.1, "own_wavenumber_cm⁻¹": 499, "quartiles_cm⁻¹": [320, 540, 610]}]}], "bonds_by_method_Å": {"mean from B#1 to O#2 and O#3": {"r²SCAN": 1.487, "HSE06": 1.472, "PBEsol": 1.492, "RPBE": 1.508}}, "host_crystal": {"primitive_cell_Å": ["2.1019 -2.1019 0.0000", "-2.1019 0.0000 -2.1019", "2.1019 2.1019 0.0000"], "supercell_matrices": {"78 sites": [[-1, 3, 1], [1, 3, 4], [4, 3, 2]]}}, "run_times": ["r²SCAN relaxation, force constants and local modes, in VASP, in the small cell (78 atoms): 3,406 s on 16 vCPUs (AMD EPYC).", "HSE06 relaxation and displacements, in VASP, in the small cell (78 atoms): 1,552 s on 32 vCPUs (Intel Xeon).", "PBEsol relaxation and displacements, in VASP, in the small cell (78 atoms): 396 s on 16 vCPUs (AMD EPYC).", "RPBE relaxation and displacements, in VASP, in the small cell (78 atoms): 409 s on 16 vCPUs (Intel Xeon).", "r²SCAN single point at another spin, in VASP, in the small cell (78 atoms): 197 s on 16 vCPUs (AMD EPYC)."]}